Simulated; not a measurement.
{"formula": "Cm4NiRh3", "space_group": "Pmm2", "property": "magnetic ground state among collinear orders", "method": {"name": "r²SCAN", "program": "dft", "known_error": "On compounds of Ce, Yb and the actinides in our tests, it told rightly whether a magnet has a net moment or is an antiferromagnet in 29 of 41, and gave moments to 30 of 43 that have no magnetic order."}, "notes": ["The moments are spins alone, and a site's is that within a sphere whose radius is about 0.4 of its atom's shortest bond.", "A label such as Cm1 counts that element's sites, in the structure's order.", "The values with spin–orbit coupling rest on a further run, with no atom moved and the spins started along c. All the others leave it out.", "Nearly all the compounds of Cm from which the hull is built are copies of like elements' compounds, so a missing competing phase is likelier than usual.", "r²SCAN can choose the wrong magnetic order in a metal."], "caution": "Some of these results are doubtful; see the notes after them.", "structure": {"cell": {"a": 3.872, "b": 4.103, "c": 10.746}, "sites": [["Cm", "1a", 0, 0, 0], ["Cm", "1b", 0, 0.5, 0.2823], ["Cm", "1c", 0.5, 0, 0.502], ["Cm", "1d", 0.5, 0.5, 0.7816], ["Ni", "1a", 0, 0, 0.7186], ["Rh", "1b", 0, 0.5, 0.5667], ["Rh", "1c", 0.5, 0, 0.231], ["Rh", "1d", 0.5, 0.5, 0.0486]], "relaxed_in": "r²SCAN", "starting_structure": "a guess, made by putting other elements into another crystal's structure, with its cell estimated from like compounds, by learned potentials and a fit to DFT's volumes"}, "values": {"magnetic_order": "antiferromagnetic", "kind_of_order_is_decided_in_this_method": true, "net_moment_μB_per_formula_unit": 0.0, "site_moments_μB": {"Cm1": [6.75, -6.75], "Cm2": [6.75, -6.75], "Cm3": [6.78, -6.78], "Cm4": [6.78, -6.78], "Ni": [0.04, -0.04], "Rh2": [0.03, -0.03], "Rh3": [0.04, -0.04]}, "with_spin_orbit": {"sizes_of_spin_moments_μB": {"Cm": 6.59}}, "without_it_on_the_same_k_points": {"sizes_of_spin_moments_μB": {"Cm": 6.77}}, "list_of_orders": [{"order": "the ground state's order (spins opposed in all of the Cm3–Cm4 pairs at 3.65 Å, half of the Cm1–Cm4 pairs at 3.67 Å and all of the Cm1–Cm2 pairs at 3.67 Å)", "energy_meV_per_magnetic_atom": -21}, {"order": "spins opposed in half of the Cm3–Cm4 pairs at 3.65 Å, half of the Cm1–Cm4 pairs at 3.67 Å and half of the Cm1–Cm2 pairs at 3.67 Å", "energy_meV_per_magnetic_atom": -18.8}, {"order": "spins opposed in all of the Cm3–Cm4 pairs at 3.65 Å, half of the Cm1–Cm4 pairs at 3.67 Å and none of the Cm1–Cm2 pairs at 3.67 Å", "energy_meV_per_magnetic_atom": -13.5}, {"order": "parallel spins", "energy_meV_per_magnetic_atom": 0}]}, "ground_state": {"method": "r²SCAN", "program": "dft", "energy_above_hull_meV_per_atom": 8}, "notes_on_the_results": {"notes": ["By their coarse meshes of k-points, the list's energies can be several meV off.", "Spins are opposed in all of the Cm3–Cm4 pairs at 3.64 Å and in all of the Cm1–Cm2 pairs at 3.66 Å. The spins form (120) layers 0.9 Å apart, two up and two down.", "This is the lowest state found from 29 collinear starts. The list's distances and energies, per Cm, are from rougher runs with fewer k-points, on the structure relaxed from parallel spins. With the two compared states relaxed and with the full k-points, this state lies 19.7 meV per Cm below parallel spins. The list leaves out further states, from −12.5 up."]}}